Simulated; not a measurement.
{"material": "C2/m TaSb₂(10-1) on P2₁2₁2₁ Ag₂GeO₃(010)", "family": "metals on semiconductors and insulators", "design": {"substrate": "Ag2GeO3", "film": "TaSb2", "fit": 1}, "method": "One abrupt interface between two stoichiometric slabs in vacuum, at 0 K, with the film strained to the substrate. Indices are on the axes of each space group's standard setting. Each crystal was relaxed beforehand in r²SCAN+rVV10 in VASP. The learned potential PET-MAD ranked its faces and endings, and with D3 chose the arrangement, and but for magnetic metals and some other magnets set the film's thinning and inner displacements and each slab's far face, which DFT holds as they are. r²SCAN+rVV10 in our DFT code (PAW, 480 eV, dipole correction) relaxed up to 6 Å on each side of the interface, and the same atoms of each slab alone, for up to three pairs of endings. The values are those of the pair with the highest work of separation less the cost of its two cuts, which is the potential's less what the bare slabs gain in DFT. Band edges are those of the unstrained bulk crystals in HSE06, plus any spin–orbit shift from r²SCAN in VASP, lined up by the atoms' potentials in each slab's middle, and followed to the interface along any field there.", "check_against_measurements": {"summary": "The barriers were compared with published measurements on 249 pairs, whatever face was measured and with a pair's two barriers related by its measured gap, and were 0.45 eV off for electrons and 0.53 for holes (root mean square), with the largest misses on wide gaps. Their differences between two substrates under one metal beat predicting none, though for electrons only narrowly without the gaps of over 5 eV, but those between two metals on one substrate didn't: they were 0.44 eV off against 0.38, though 70% of those measured at 0.2 eV or more had the right sign. The works were compared with those of 62 pairs, mostly from liquid drops on ceramics or glass and then raised by 28% (the median by which the solid metals' calculated surface energies exceed their liquids' measured surface tensions), and were 0.76 J/m² too high on average, most of all on nitrides, SiC and diamond, and their differences were worse than predicting none (1.04 against 0.54 J/m²). The dipole is unchecked. Where two metals' barriers were calculated to differ by 0.65 eV or more, the measured difference was typically a third of that, so a ranking of metals is the calculation's, and may not hold in real contacts. The 25 electron barriers that were calculated at 0.6 eV or less, with 1.5 eV or more for holes, were 0.5 eV too low on average. About a fifth of the library was added after this comparison: most of its magnets, ordered alloys and semimetals, every crystal of over 24 atoms, and those with Pr, Nd or a noble gas. Eleven electron barriers with those metals, seven of them Cr's, were then 0.77 eV off, or 0.43 without Cr on BN, which was 2.2 eV too low. Three more were stopped unfinished.", "properties": {"electron barrier": {"bar": "missed, with an error in a change of substrate of 0.63 eV, against a bar of 0.40 and 1.31 for predicting no change", "least_change_taken_as_resolved": "0.65 eV"}, "hole barrier": {"bar": "missed, with an error in a change of substrate of 0.80 eV, against a bar of 0.40 and 1.71 for predicting no change", "least_change_taken_as_resolved": "0.8 eV"}}, "failed": {"a barrier's change between two metals on one substrate": "an error of 0.44 eV, against a bar of 0.40 and 0.38 for predicting no change", "work of separation": "an error in a change of 1.04 J/m², against a bar of 0.45 and 0.54 for predicting no change"}}, "known_limit": "Against measurements of liquid metals on crystals with a gap, this method's works of separation did worse than predicting no change. They are those of ideal, clean faces, and can be many times the measured ones, above all on diamond, SiC and nitrides.", "warnings": ["Nothing tests how far the two crystals would react in time, or whether this interface could be grown. Other faces, endings or oxygen contents can give very different values."], "caution": "Some of these results are doubtful; see the notes after them.", "substrate": {"formula": "Ag2GeO3", "space_group": "P2_12_12_1", "lattice_lengths_A": [4.652, 6.931, 10.489], "face": "(010)", "cells_in_the_ending": 1, "outer_planes_before_relaxing": "GeO₂, Ag₂O at 0.4 Å, Ag₂GeO at 2.0 Å, O₂ at 2.3 Å", "on_the_relaxed_bare_face": "each element's outermost atom lies at a depth of 0.0 Å for O, 0.4 Å for Ag and 0.5 Å for Ge", "hse06_gap_eV": 1.24, "r2scan_rvv10_gap_without_spin_orbit_coupling_eV": 0.4, "spin_orbit_coupling_included": true, "bare_ionisation_energy_eV": 6.34, "bare_electron_affinity_eV": 5.1}, "film": {"formula": "TaSb2", "space_group": "C2/m", "lattice_lengths_A": [10.245, 3.672, 8.328], "face": "(10-1)", "cells_in_the_ending": 1, "outer_planes_before_relaxing": "Sb, Sb at 0.7 Å, Ta at 1.3 Å, Ta at 1.9 Å", "on_the_relaxed_bare_face": "each element's outermost atom lies at a depth of 0.0 Å for Sb and 1.5 Å for Ta", "note": "The lattice lengths are the unstrained crystal's, and the bare levels the strained film's.", "bare_work_function_eV": 4.89}, "fit": "3 cells of TaSb₂(10-1) on 2 of Ag₂GeO₃(010), with [101] along [100], in 97.6 Å² and 222 atoms; the film is strained by −0.7% and −4.8% in the plane and +1.8% along its normal", "values": {"electron_barrier_eV": 0.06, "hole_barrier_eV": 1.18, "work_of_separation_J_per_m2": 1.12, "shortest_distance_across_A": 1.9, "interface_dipole_eV": -0.27}, "standard_errors": {"electron_barrier_eV": 0.2, "hole_barrier_eV": 0.2, "interface_dipole_eV": 0.2}, "definitions": {"electron_barrier_eV": "The substrate's conduction edge less the Fermi level.", "hole_barrier_eV": "The Fermi level less the substrate's valence edge.", "work_of_separation_J_per_m2": "The energy to part the interface into two relaxed slabs, with the film still strained.", "shortest_distance_across_A": "The shortest distance between an atom of the substrate and one of the film.", "interface_dipole_eV": "How far joining raises the film's levels against the substrate's, from where a common vacuum level puts them.", "standard_errors": "Rough allowances for tied endings, a field in a slab, charge in r²SCAN's bands or a semimetal's gap on the k-mesh. They aren't statistical, and leave out the method's own error."}, "search": ["the learned potential PET-MAD, with D3's dispersion, relaxed 64 placings of 2 pairs of endings, and has a work of separation of 1.15 J/m² for this one", "Ag₂GeO₃ ends, before relaxing and in one cell of its face, in GeO₂, Ag₂O at 0.4 Å, Ag₂GeO at 2.0 Å, O₂ at 2.3 Å", "TaSb₂ ends, before relaxing and in one cell of its face, in Sb, Sb at 0.7 Å, Ta at 1.3 Å, Ta at 1.9 Å"], "other_endings": ["in the same DFT with Ag₂GeO₃ ending in AgO, AgGeO at 1.7 Å, O at 1.9 Å (the cut goes through a plane of Ag₂GeO₂, and leaves it partly filled, with AgO), which ranks 0.06 J/m² behind: electron barrier 0.05 eV, hole barrier 1.19 eV, dipole −0.65 eV and work of separation 1.03 J/m², with a bare ionisation energy of 6.73 eV for Ag₂GeO₃ and Sb–O nearest across (its joined cell's furthest atom, of Ag, moved 1.08 Å; less sure, for charge in r²SCAN's own bands and the start of a reaction or of mixing)"], "bonding": "shortest distance across 1.90 Å (Ta–O, the film's atom first); contacts within 1.17 times their covalent radii and 0.7 Å of both atoms' shortest: Ta–O 2.0 per nm² at 1.90–1.96 Å, Sb–O 1.0 per nm² at 2.09 Å, Sb–Ge 2.0 per nm² at 2.57–2.73 Å, Sb–Ag 5.1 per nm² at 2.59–3.02 Å, Ta–Ag 1.0 per nm² at 2.87 Å", "structure": {"cell_A": [[9.303, 0.0, 0.0], [0.0, 10.489, 0.0], [0.0, 0.0, 50.4]], "symbols": "O O Ge Ag Ag O O Ag Ag Ge O O O O Ge Ag Ag O O Ag Ag Ge O O O O Ge Ag Ag O O Ag Ag Ge O O O O Ge Ag Ag O O Ag Ag Ge O O O O Ge Ag Ag O O Ag Ag Ge O O O O Ge Ag Ag O O Ag Ag Ge O O O O Ge Ag Ag O O Ag Ag Ge O O O O Ge Ag Ag O O Ag Ag Ge O O O O Ge Ag Ag O O Ag Ag Ge O O O O Ge Ag Ag O O Ag Ag Ge O O O O Ge Ag Ag O O Ag Ag Ge O O O O Ge Ag Ag O O Ag Ag Ge O O O O Ge Ag Ag O O Ag Ag Ge O O O O Ge Ag Ag O O Ag Ag Ge O O Sb Sb Ta Ta Sb Sb Sb Sb Ta Ta Sb Sb Sb Sb Ta Ta Sb Sb Sb Sb Ta Ta Sb Sb Sb Sb Ta Ta Sb Sb Sb Sb Ta Ta Sb Sb Sb Sb Ta Ta Sb Sb Sb Sb Ta Ta Sb Sb Sb Sb Ta Ta Sb Sb", "substrate_atoms": 168, "positions_from_the_learned_potential_A": [[1.61, 6.22, 7.16], [1.63, 3.17, 7.21], [2.19, 4.72, 7.67], [2.8, 1.4, 7.51], [2.66, 8.11, 7.59], [3.82, 10.03, 7.76], [3.38, 4.7, 8.92], [4.77, 2.85, 9.06], [4.41, 6.55, 9.16], [0.04, 9.82, 9.24], [0.91, 8.33, 9.38], [1.2, 0.67, 9.54], [3.56, 9.87, 10.63], [3.23, 2.21, 10.81], [2.39, 0.69, 10.9], [1.97, 3.94, 10.95], [2.28, 7.65, 11.05], [0.73, 5.64, 11.23], [1.64, 0.41, 12.43], [0.09, 2.37, 12.55], [0.42, 9.17, 12.7], [4.55, 5.92, 12.72], [3.72, 7.46, 12.79], [3.37, 4.61, 13.0], [1.04, 5.88, 14.09], [1.4, 3.03, 14.3], [2.22, 4.57, 14.38], [2.75, 1.32, 14.4], [2.41, 8.12, 14.54], [3.96, 10.08, 14.67], [3.01, 4.83, 15.89], [4.56, 2.88, 16.02], [4.23, 6.56, 16.16], [0.11, 9.82, 16.18], [0.93, 8.27, 16.25], [1.29, 0.64, 16.47], [3.61, 9.85, 17.56], [3.25, 2.22, 17.77], [2.43, 0.67, 17.84], [1.9, 3.93, 17.86], [2.24, 7.61, 18.01], [0.69, 5.66, 18.13], [1.64, 0.41, 19.36], [0.09, 2.37, 19.48], [0.42, 9.17, 19.63], [4.55, 5.92, 19.65], [3.72, 7.46, 19.72], [3.37, 4.61, 19.93], [1.04, 5.88, 21.02], [1.4, 3.03, 21.23], [2.22, 4.57, 21.31], [2.75, 1.32, 21.33], [2.41, 8.12, 21.47], [3.96, 10.08, 21.6], [3.01, 4.83, 22.82], [4.56, 2.88, 22.95], [4.23, 6.56, 23.09], [0.11, 9.82, 23.11], [0.93, 8.27, 23.18], [1.29, 0.64, 23.4], [3.61, 9.85, 24.49], [3.25, 2.22, 24.7], [2.43, 0.67, 24.77], [1.9, 3.93, 24.79], [2.24, 7.61, 24.94], [0.69, 5.66, 25.06], [1.65, 0.38, 26.28], [0.1, 2.32, 26.43], [0.34, 9.2, 26.56], [4.57, 5.92, 26.57], [3.72, 7.44, 26.75], [3.4, 4.57, 26.73], [1.11, 5.92, 27.78], [1.36, 3.05, 28.19], [2.25, 4.54, 28.06], [2.65, 1.35, 28.47], [2.19, 8.4, 28.5], [3.78, 10.09, 28.82], [2.99, 4.88, 29.58], [4.83, 2.76, 30.08], [4.26, 6.61, 29.88], [0.26, 10.34, 30.54], [1.23, 9.01, 31.32], [1.2, 1.22, 31.29], [6.26, 6.22, 7.16], [6.29, 3.17, 7.21], [6.85, 4.72, 7.67], [7.45, 1.4, 7.51], [7.31, 8.11, 7.59], [8.47, 10.03, 7.76], [8.03, 4.7, 8.92], [0.12, 2.85, 9.06], [9.06, 6.55, 9.16], [4.69, 9.82, 9.24], [5.56, 8.33, 9.38], [5.85, 0.67, 9.54], [8.21, 9.87, 10.63], [7.88, 2.21, 10.81], [7.04, 0.69, 10.9], [6.62, 3.94, 10.95], [6.93, 7.65, 11.05], [5.38, 5.64, 11.23], [6.29, 0.41, 12.43], [4.74, 2.37, 12.55], [5.07, 9.17, 12.7], [9.2, 5.92, 12.72], [8.38, 7.46, 12.79], [8.02, 4.61, 13.0], [5.69, 5.88, 14.09], [6.05, 3.03, 14.3], [6.87, 4.57, 14.38], [7.4, 1.32, 14.4], [7.06, 8.12, 14.54], [8.62, 10.08, 14.67], [7.67, 4.83, 15.89], [9.22, 2.88, 16.02], [8.88, 6.56, 16.16], [4.76, 9.82, 16.18], [5.58, 8.27, 16.25], [5.94, 0.64, 16.47], [8.26, 9.85, 17.56], [7.9, 2.22, 17.77], [7.08, 0.67, 17.84], [6.56, 3.93, 17.86], [6.89, 7.61, 18.01], [5.34, 5.66, 18.13], [6.29, 0.41, 19.36], [4.74, 2.37, 19.48], [5.07, 9.17, 19.63], [9.2, 5.92, 19.65], [8.38, 7.46, 19.72], [8.02, 4.61, 19.93], [5.69, 5.88, 21.02], [6.05, 3.03, 21.23], [6.87, 4.57, 21.31], [7.4, 1.32, 21.33], [7.06, 8.12, 21.47], [8.62, 10.08, 21.6], [7.67, 4.83, 22.82], [9.22, 2.88, 22.95], [8.88, 6.56, 23.09], [4.76, 9.82, 23.11], [5.58, 8.27, 23.18], [5.94, 0.64, 23.4], [8.26, 9.85, 24.49], [7.9, 2.22, 24.7], [7.08, 0.67, 24.77], [6.56, 3.93, 24.79], [6.89, 7.61, 24.94], [5.34, 5.66, 25.06], [6.33, 0.37, 26.31], [4.77, 2.33, 26.49], [5.03, 9.18, 26.67], [9.12, 5.9, 26.52], [8.32, 7.46, 26.74], [8.01, 4.57, 26.84], [5.66, 5.72, 27.96], [6.2, 2.86, 28.26], [6.91, 4.45, 28.28], [7.61, 0.88, 28.24], [7.04, 8.02, 28.49], [0.32, 10.35, 28.82], [7.73, 4.97, 29.68], [1.22, 3.96, 30.64], [0.06, 6.64, 29.59], [4.73, 9.82, 30.28], [5.6, 8.31, 30.07], [6.09, 0.52, 30.41], [6.65, 10.33, 43.24], [2.81, 10.34, 42.74], [4.8, 8.59, 41.72], [7.71, 1.59, 41.16], [0.68, 10.33, 40.85], [5.98, 10.34, 39.79], [3.35, 1.59, 39.24], [8.77, 1.59, 38.51], [1.56, 10.33, 37.88], [4.56, 10.34, 37.25], [6.71, 1.6, 36.69], [2.77, 8.56, 35.87], [0.24, 10.33, 35.1], [5.49, 10.35, 34.5], [7.65, 8.56, 34.01], [1.36, 1.79, 33.11], [3.47, 10.27, 32.63], [7.41, 10.42, 31.89], [6.65, 3.34, 43.24], [2.81, 3.34, 42.74], [4.8, 1.6, 41.72], [7.71, 5.09, 41.16], [0.68, 3.34, 40.85], [5.98, 3.34, 39.79], [3.35, 5.09, 39.24], [8.77, 5.08, 38.51], [1.56, 3.33, 37.88], [4.56, 3.34, 37.24], [6.68, 5.09, 36.7], [2.77, 1.6, 35.87], [0.16, 3.33, 35.36], [5.48, 3.35, 34.43], [7.7, 1.64, 34.03], [1.25, 5.04, 33.38], [3.54, 3.43, 32.39], [8.29, 3.43, 31.94], [6.65, 6.84, 43.24], [2.81, 6.84, 42.74], [4.8, 5.09, 41.72], [7.71, 8.58, 41.16], [0.68, 6.83, 40.85], [5.98, 6.84, 39.79], [3.35, 8.59, 39.24], [8.77, 8.58, 38.51], [1.56, 6.83, 37.88], [4.57, 6.84, 37.24], [6.7, 8.58, 36.68], [2.76, 5.08, 35.89], [0.15, 6.84, 35.36], [5.46, 6.82, 34.4], [7.68, 5.1, 34.08], [1.37, 8.41, 33.16], [3.4, 6.62, 32.46], [8.54, 6.82, 32.04]], "relaxed_positions_A": [[1.61, 6.22, 7.16], [1.63, 3.17, 7.21], [2.19, 4.72, 7.67], [2.8, 1.4, 7.51], [2.66, 8.11, 7.59], [3.82, 10.03, 7.76], [3.38, 4.7, 8.92], [4.77, 2.85, 9.06], [4.41, 6.55, 9.16], [0.04, 9.82, 9.24], [0.91, 8.33, 9.38], [1.2, 0.67, 9.54], [3.56, 9.87, 10.63], [3.23, 2.21, 10.81], [2.39, 0.69, 10.9], [1.97, 3.94, 10.95], [2.28, 7.65, 11.05], [0.73, 5.64, 11.23], [1.64, 0.41, 12.43], [0.09, 2.37, 12.55], [0.42, 9.17, 12.7], [4.55, 5.92, 12.72], [3.72, 7.46, 12.79], [3.37, 4.61, 13.0], [1.04, 5.88, 14.09], [1.4, 3.03, 14.3], [2.22, 4.57, 14.38], [2.75, 1.32, 14.4], [2.41, 8.12, 14.54], [3.96, 10.08, 14.67], [3.01, 4.83, 15.89], [4.56, 2.88, 16.02], [4.23, 6.56, 16.16], [0.11, 9.82, 16.18], [0.93, 8.27, 16.25], [1.29, 0.64, 16.47], [3.61, 9.85, 17.56], [3.25, 2.22, 17.77], [2.43, 0.67, 17.84], [1.9, 3.93, 17.86], [2.24, 7.61, 18.01], [0.69, 5.66, 18.13], [1.64, 0.41, 19.36], [0.09, 2.37, 19.48], [0.42, 9.17, 19.63], [4.55, 5.92, 19.65], [3.72, 7.46, 19.72], [3.37, 4.61, 19.93], [1.04, 5.88, 21.02], [1.4, 3.03, 21.23], [2.22, 4.57, 21.31], [2.75, 1.32, 21.33], [2.41, 8.12, 21.47], [3.96, 10.08, 21.6], [3.01, 4.83, 22.82], [4.56, 2.88, 22.95], [4.23, 6.56, 23.09], [0.11, 9.82, 23.11], [0.93, 8.27, 23.18], [1.29, 0.64, 23.4], [3.61, 9.85, 24.49], [3.25, 2.22, 24.7], [2.43, 0.67, 24.77], [1.9, 3.93, 24.79], [2.24, 7.61, 24.94], [0.69, 5.66, 25.06], [1.66, 0.39, 26.29], [0.09, 2.33, 26.44], [0.36, 9.2, 26.6], [4.55, 5.92, 26.57], [3.7, 7.43, 26.73], [3.39, 4.56, 26.75], [1.09, 5.93, 27.77], [1.34, 3.06, 28.19], [2.22, 4.55, 28.07], [2.64, 1.36, 28.45], [2.23, 8.36, 28.55], [3.79, 10.11, 28.8], [2.9, 4.92, 29.61], [4.91, 2.74, 30.08], [4.26, 6.59, 29.85], [0.3, 10.32, 30.53], [1.26, 9.02, 31.33], [1.16, 1.25, 31.28], [6.26, 6.22, 7.16], [6.29, 3.17, 7.21], [6.85, 4.72, 7.67], [7.45, 1.4, 7.51], [7.31, 8.11, 7.59], [8.47, 10.03, 7.76], [8.03, 4.7, 8.92], [0.12, 2.85, 9.06], [9.06, 6.55, 9.16], [4.69, 9.82, 9.24], [5.56, 8.33, 9.38], [5.85, 0.67, 9.54], [8.21, 9.87, 10.63], [7.88, 2.21, 10.81], [7.04, 0.69, 10.9], [6.62, 3.94, 10.95], [6.93, 7.65, 11.05], [5.38, 5.64, 11.23], [6.29, 0.41, 12.43], [4.74, 2.37, 12.55], [5.07, 9.17, 12.7], [9.2, 5.92, 12.72], [8.38, 7.46, 12.79], [8.02, 4.61, 13.0], [5.69, 5.88, 14.09], [6.05, 3.03, 14.3], [6.87, 4.57, 14.38], [7.4, 1.32, 14.4], [7.06, 8.12, 14.54], [8.62, 10.08, 14.67], [7.67, 4.83, 15.89], [9.22, 2.88, 16.02], [8.88, 6.56, 16.16], [4.76, 9.82, 16.18], [5.58, 8.27, 16.25], [5.94, 0.64, 16.47], [8.26, 9.85, 17.56], [7.9, 2.22, 17.77], [7.08, 0.67, 17.84], [6.56, 3.93, 17.86], [6.89, 7.61, 18.01], [5.34, 5.66, 18.13], [6.29, 0.41, 19.36], [4.74, 2.37, 19.48], [5.07, 9.17, 19.63], [9.2, 5.92, 19.65], [8.38, 7.46, 19.72], [8.02, 4.61, 19.93], [5.69, 5.88, 21.02], [6.05, 3.03, 21.23], [6.87, 4.57, 21.31], [7.4, 1.32, 21.33], [7.06, 8.12, 21.47], [8.62, 10.08, 21.6], [7.67, 4.83, 22.82], [9.22, 2.88, 22.95], [8.88, 6.56, 23.09], [4.76, 9.82, 23.11], [5.58, 8.27, 23.18], [5.94, 0.64, 23.4], [8.26, 9.85, 24.49], [7.9, 2.22, 24.7], [7.08, 0.67, 24.77], [6.56, 3.93, 24.79], [6.89, 7.61, 24.94], [5.34, 5.66, 25.06], [6.33, 0.38, 26.31], [4.75, 2.33, 26.49], [5.01, 9.19, 26.68], [9.11, 5.9, 26.51], [8.32, 7.46, 26.72], [7.98, 4.57, 26.78], [5.66, 5.74, 27.95], [6.18, 2.86, 28.21], [6.91, 4.45, 28.24], [7.61, 0.83, 28.24], [7.03, 8.03, 28.45], [0.38, 10.34, 28.81], [7.77, 4.96, 29.6], [1.15, 3.99, 30.7], [0.05, 6.67, 29.57], [4.76, 9.83, 30.23], [5.57, 8.29, 30.02], [6.15, 0.49, 30.34], [6.72, 10.32, 43.27], [2.87, 10.32, 42.77], [4.87, 8.58, 41.74], [7.78, 1.58, 41.19], [0.74, 10.32, 40.88], [6.04, 10.32, 39.82], [3.41, 1.58, 39.27], [8.84, 1.57, 38.54], [1.62, 10.31, 37.91], [4.62, 10.32, 37.27], [6.76, 1.58, 36.7], [2.82, 8.56, 35.92], [0.28, 10.3, 35.14], [5.52, 10.34, 34.51], [7.67, 8.55, 34.01], [1.36, 1.79, 33.09], [3.5, 10.3, 32.61], [7.43, 10.39, 31.89], [6.72, 3.33, 43.27], [2.87, 3.33, 42.77], [4.87, 1.58, 41.74], [7.78, 5.07, 41.19], [0.74, 3.32, 40.88], [6.04, 3.33, 39.82], [3.41, 5.08, 39.27], [8.84, 5.07, 38.54], [1.62, 3.32, 37.91], [4.63, 3.32, 37.26], [6.74, 5.08, 36.71], [2.8, 1.59, 35.91], [0.19, 3.32, 35.35], [5.52, 3.3, 34.44], [7.78, 1.58, 34.06], [1.28, 5.0, 33.39], [3.59, 3.36, 32.36], [8.16, 3.42, 31.93], [6.72, 6.82, 43.27], [2.87, 6.83, 42.77], [4.87, 5.08, 41.74], [7.78, 8.57, 41.19], [0.74, 6.82, 40.88], [6.04, 6.83, 39.82], [3.41, 8.57, 39.27], [8.84, 8.56, 38.54], [1.62, 6.82, 37.91], [4.63, 6.83, 37.27], [6.75, 8.58, 36.69], [2.8, 5.06, 35.93], [0.21, 6.83, 35.33], [5.48, 6.84, 34.45], [7.68, 5.12, 34.06], [1.45, 8.43, 33.19], [3.41, 6.59, 32.49], [8.69, 6.82, 32.07]], "largest_force_eV_per_A": 0.015}, "notes_on_the_results": {"warnings": ["The Fermi level has reached r²SCAN's own conduction band, whose carriers hold it back, so the barriers are less sure. The edges are read just behind the relaxed atoms.", "TaSb₂ has few states at its Fermi level, which its faces, strain or doping can therefore move, and it's calculated without spin–orbit coupling.", "The joined cell has rearranged, moving an atom of Ag in Ag₂GeO₃ by 1.9 Å and an atom of Sb in TaSb₂ by 1.4 Å, and another search could end elsewhere.", "The crystals have begun to react or mix, and the values include that. These atoms have lost at least half of their shortest bonds to their own crystal, and are bonded to the other: 1 Sb of TaSb₂ (from Ta to O)."]}, "run_times": ["structure search with the learned potential PET-MAD and D3 (222 atoms): 758 s on 16 vCPUs (AMD EPYC).", "r²SCAN+rVV10 potentials and edges of a bulk crystal in our DFT code (24 atoms): 10 s on 16 vCPUs (AMD EPYC).", "HSE06 band edges of a bulk crystal in our DFT code (24 atoms): 21 s on 60 vCPUs (AMD EPYC).", "r²SCAN+rVV10 relaxation of a slab in our DFT code, 5 runs (54 to 222 atoms): 53 to 1,298 s each on 16 vCPUs (AMD EPYC, Intel Xeon).", "r²SCAN+rVV10 single point of a slab in our DFT code, 4 runs (168 to 222 atoms): 118 to 531 s each on 60 vCPUs (AMD EPYC, Intel Xeon).", "r²SCAN+rVV10 single point of a slab in our DFT code (54 atoms): 77 s on 16 vCPUs (AMD EPYC)."]}